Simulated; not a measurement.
{"formula": "Sc5Zn4In", "space_group": "P4/mmm", "property": "plasma frequency and Fermi velocity", "method": {"name": "r²SCAN", "program": "The DFT code and BoltzTraP2 26.3.1", "known_error": "In our tests on 28 metals, its plasma frequencies missed the measured ones by 13% in the median and were mostly too high, most of all in the magnets Fe and FeSn, at 1.7 and 2.6 times the measured."}, "notes": ["BoltzTraP2 interpolated the bands from 1022 irreducible k-points. The sums over the Fermi surface are at 300 K, without spin–orbit coupling. The plasma frequency is Drude's, unscreened. All electrons are taken to have one mean free path λ, which isn't calculated. Correlations that make electrons heavier are left out.", "These are the figures of the magnetic order that is given, and can change much with that order."], "caution": "The crystal's structure or ground state is in some doubt; see the notes after the results.", "values": {"plasma_frequency_eV": 3.27, "rms_fermi_velocity_1e5_m_per_s": 3.51, "resistivity_times_mean_free_path_1e-16_ohm_m2": 17.9, "lowest_plasma_frequency_eV": 2.01, "highest_plasma_frequency_eV": 3.75, "resistivity_times_mean_free_path_along_best_axis_1e-16_ohm_m2": 14.1, "resistivity_times_mean_free_path_along_worst_axis_1e-16_ohm_m2": 37.9}, "structure": {"cell": {"a": 3.335, "c": 17.28}, "sites": [["Sc", "1a", 0, 0, 0], ["Sc", "2g", 0, 0, 0.1926], ["Sc", "2g", 0, 0, 0.3841], ["Zn", "2h", 0.5, 0.5, 0.0978], ["Zn", "2h", 0.5, 0.5, 0.2862], ["In", "1d", 0.5, 0.5, 0.5]], "relaxed_in": "r²SCAN", "starting_structure": "a guess, made by putting other elements into a known structure and scaling its cell"}, "ground_state": {"method": "r²SCAN", "program": "dft", "energy_above_hull_meV_per_atom": 0, "magnetic_order": "antiferromagnetic", "kind_of_order_is_decided_in_this_method": false}, "notes_on_the_results": {"notes": ["The plasma frequency is 3.75 eV in the ab plane and 2.01 along c, with a root mean square of 3.27. On their own k-mesh, these sums have 0.64 states per eV and atom at the Fermi level.", "The resistivity times λ is 14.1 × 10⁻¹⁶ Ω m² in the ab plane and 37.9 along c, with a harmonic mean of 17.9.", "The remaining notes are on the crystal's structure and ground state.", "The magnetic order is undecided, since the lowest states are too close to rank with confidence. DFT often gives a metal weak moments that the real one lacks, so this one's may not be real."]}, "run_times": {"this_property": ["r²SCAN single point with band energies, 10 runs (20 atoms, 242 k-points, spin-polarised): from 29 s (bands at 36 k-points) to 2.6 min (bands at 511 k-points) on 16 vCPUs (AMD EPYC), summing to 17 min.", "BoltzTraP2, band interpolation and Boltzmann transport, 5 runs (20 atoms): from 5 s (34 bands, 36 irreducible k-points) to 17 s (38 bands, 1,022 irreducible k-points) on 4 vCPUs (AMD EPYC), summing to 46 s.", "Together these used 4.5 vCPU-hours."]}}